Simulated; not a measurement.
{"property": "segregation of a dopant, solute or vacancy to a planar fault", "host": "WSi2", "host_structure": "C11b", "fault": "stacking fault on (1 1 0), with a shift of 1/4[1 -1 1]", "guest": "Ge on a site of W", "series": ["Guests on sites of W at the stacking fault on (1 1 0), with a shift of 1/4[1 -1 1] in C11b WSi2"], "definition": "A segregation energy is that of the cell with the guest at a site, less that with it at the reference, 12.5 Å from the fault's middle. A negative one means that the fault binds the guest.", "method": "r²SCAN, with plane waves and PAW, in a fixed periodic cell of 132 sites, in which the faults lie 25 Å apart and the guest 9.0 Å from its images. The learned potential PET-MAD, which knows no charge, relaxed 15 starts, with the guest or its neighbours pushed off each site. r²SCAN relaxed every atom, from each ideal site, keeping each start's symmetry. The plane waves faded out smoothly about a cutoff of 360 eV, with Gaussian smearing of 0.2 eV, and energies are taken to zero width. It was relaxed on 3×3×1 k-points, and its energy is on 8×8×2. The DFT code's search for lower electronic states ran on each final structure, on the coarser mesh, and included magnetic ones. PBEsol and RPBE repeated the main sites as single points on r²SCAN's structures, at 330 and 330 eV. The structures were scaled by 0.999 for PBEsol and 1.011 for RPBE, which brings the pure host to that functional's own volume. There is no spin–orbit coupling, and no vibration or temperature. Neighbours are listed out to 3.15 Å, or to 1.22 times the nearest one's distance if that is more.", "known_errors": "These segregation energies haven't been checked against measurements. Wider or longer cells, or denser k-meshes, moved the energies of ten substitutional solutes in nonmagnetic elemental metals by 0.005 eV (5%) on average, and at most by 0.02. Larger cells weren't tried in compounds. A search with three times the starts and no symmetry changed one of 13 cases drawn at random, none of them an interstitial, by over 0.01 eV. That was Ni in TiN, by 0.06, which can leave its site in several directions. A metal's expansion is an estimate, corrected by the finer mesh's stress and a guessed stiffness, and can differ by 0.05 Å from its relaxed structure's.", "segregation_energy_on_the_site_nearest_the_fault's_middle_eV": {"r2SCAN": -0.375, "PBEsol": -0.292, "RPBE": -0.257}, "agreement": "The methods agree on the sign. They span 0.118, or 38% of their mean size.", "lowest_site_near_the_fault": {"height_ang": -3.37, "segregation_energy_eV": {"r2SCAN": -0.43, "PBEsol": -0.367, "RPBE": -0.361}}, "sites": [{"height_ang": -1.12, "segregation_energy_eV": {"r2SCAN": -0.375, "PBEsol": -0.292, "RPBE": -0.257}, "r2SCAN": {"without_the_guest": {"neighbours_ang": "4 Si at 2.591, 2 Si at 2.602, 2 Si at 2.608, 2 Si at 2.636", "bader_charge_e": 0.06}, "neighbours_ang": "1 Si at 2.492, 1 Si at 2.504, 1 Si at 2.596, 1 Si at 2.603, 1 Si at 2.625, 1 Si at 2.666, 1 Si at 2.692, 1 Si at 2.706, 1 Si at 2.742, 1 Si at 2.747, 1 W at 3.036, 1 W at 3.126", "move_off_the_site_ang": 0.22, "bader_charge_e": -0.08, "segregation_on_the_coarser_mesh_eV": -0.458}}, {"height_ang": -3.37, "segregation_energy_eV": {"r2SCAN": -0.43, "PBEsol": -0.367, "RPBE": -0.361}, "r2SCAN": {"without_the_guest": {"neighbours_ang": "8 Si at 2.611, 2 Si at 2.616", "bader_charge_e": 0.1}, "neighbours_ang": "2 Si at 2.540, 2 Si at 2.660, 2 Si at 2.681, 2 Si at 2.689, 2 Si at 2.874, 1 W at 2.993, 1 W at 2.999", "move_off_the_site_ang": 0.28, "bader_charge_e": -0.06, "segregation_on_the_coarser_mesh_eV": -0.46}}, {"height_ang": -5.64, "segregation_energy_eV": {"r2SCAN": 0.018}, "r2SCAN": {"without_the_guest": {"neighbours_ang": "2 Si at 2.604, 4 Si at 2.609, 4 Si at 2.617", "bader_charge_e": 0.08}, "neighbours_ang": "2 Si at 2.662, 6 Si at 2.675, 2 Si at 2.729, 2 W at 3.172", "move_off_the_site_ang": 0.06, "bader_charge_e": 0.02, "segregation_on_the_coarser_mesh_eV": 0.02}}, {"height_ang": -10.19, "segregation_energy_eV": {"r2SCAN": 0.005}, "r2SCAN": {"without_the_guest": {"neighbours_ang": "8 Si at 2.611, 2 Si at 2.613", "bader_charge_e": 0.08}, "neighbours_ang": "2 Si at 2.659, 4 Si at 2.674, 2 Si at 2.681, 2 Si at 2.736, 1 W at 3.168, 1 W at 3.176", "move_off_the_site_ang": 0.05, "bader_charge_e": 0.02, "segregation_on_the_coarser_mesh_eV": 0.002}}, {"height_ang": 12.46, "role": "the reference", "stands_at_eV": 0.0, "r2SCAN": {"without_the_guest": {"neighbours_ang": "10 Si at 2.611", "bader_charge_e": 0.08}, "neighbours_ang": "2 Si at 2.659, 4 Si at 2.677, 4 Si at 2.704, 4 W at 3.212", "move_off_the_site_ang": 0.0, "bader_charge_e": 0.02}}], "relaxation_volume_at_the_reference_from_the_cell's_pressure_r2SCAN_ang3": 7.3, "clean_fault_r2SCAN": {"energy_mJ_per_m2": 518, "expansion_along_the_normal_ang": -0.06, "volume_for_each_site_ang3": 13.38}, "perfect_crystal_r2SCAN": {"space_group": "I4/mmm (139)", "unstrained_cell_to_which_the_indices_refer": {"a_ang": 3.211, "b_ang": 3.211, "c_ang": 7.804, "alpha": 90.0, "beta": 90.0, "gamma": 90.0}, "bulk_modulus_at_fixed_shape_and_sites_GPa": 237}, "structures_r2SCAN": {"about": "The atoms are those nearest the guest, in Å from it, with z along the fault's normal.", "cell_ang": [[9.029, 0.0, 0.0], [4.46, 7.85, 0.0], [-2.257, 0.0, 24.918]], "at_a_height_of_-1.12_ang": ["Ge 0.000 0.000 0.000", "Si -1.163 -0.600 -2.121", "Si 1.122 0.718 -2.120", "Si 0.002 -2.588 0.200", "Si -2.251 -1.280 0.263", "Si 2.216 1.382 0.265", "Si -0.030 2.659 0.196", "Si 2.334 -1.319 0.241", "Si -0.012 -1.227 2.412", "Si -0.020 1.327 2.399", "Si -2.344 1.413 0.240", "W 1.143 -1.918 -2.058", "W -1.178 2.031 -2.064", "W 2.264 0.069 2.479", "W -2.295 0.034 2.480", "Si -1.132 -3.223 -2.061", "Si 3.390 -0.601 -2.051", "Si -3.422 0.710 -2.050", "Si 1.097 3.332 -2.060", "Si 2.242 -2.555 2.477", "Si -2.268 -2.556 2.472", "Si 2.239 2.660 2.473", "Si -2.274 2.659 2.477", "W -0.016 0.054 -4.336", "W -3.381 -1.905 -2.062", "W 3.346 2.012 -2.061", "W -2.245 -3.875 0.201", "W 2.268 -3.873 0.217", "W 4.501 0.051 0.219", "W 0.017 -3.861 2.471"], "at_the_reference": ["Ge 0.000 0.000 0.000", "Si -2.298 -1.337 0.000", "Si 2.298 1.337 0.000", "Si -0.053 2.677 0.000", "Si -2.301 1.368 0.000", "Si 2.301 -1.368 0.000", "Si 0.053 -2.677 0.000", "Si -1.113 -0.648 2.377", "Si -1.114 -0.648 -2.377", "Si 1.114 0.648 2.377", "Si 1.113 0.648 -2.377", "W -1.140 1.959 2.275", "W -1.141 1.960 -2.275", "W 1.141 -1.960 2.275", "W 1.140 -1.959 -2.275", "Si -3.398 0.649 2.285", "Si 1.114 3.275 2.285", "Si -3.398 0.650 -2.285", "Si 1.114 3.276 -2.284", "Si -1.114 -3.276 2.284", "Si 3.398 -0.650 2.285", "Si -1.114 -3.275 -2.285", "Si 3.398 -0.649 -2.285", "W -3.357 -1.953 -2.280", "W 3.357 1.953 2.280", "W -3.357 -1.954 2.280", "W 3.357 1.954 -2.280", "W 2.230 3.925 0.000", "W 4.514 0.000 0.000", "W -2.284 3.925 0.000"]}, "run_times": ["r²SCAN relaxation of the perfect crystal, in the DFT code (3 atoms): 45 s on 8 vCPUs (AMD EPYC).", "a search of a boundary's structures on the learned potential PET-MAD (33 atoms): 40 s on 16 vCPUs (Intel Xeon).", "r²SCAN relaxation of a fault, with single points of it and of the perfect crystal, in the DFT code (33 atoms): 418 s on 16 vCPUs (AMD EPYC).", "a search of a guest's sites and forms on the learned potential PET-MAD (132 atoms): 63 s on 16 vCPUs (AMD EPYC).", "r²SCAN runs of the wide cell without a guest, in the DFT code, 2 runs (132 atoms): 164 to 252 s each on 16 vCPUs (AMD EPYC).", "r²SCAN relaxation and single point of a guest at one site, in the DFT code, 5 runs (132 atoms): 598 to 1,032 s each on 16 vCPUs (AMD EPYC).", "PBEsol search for the perfect crystal's volume, in the DFT code (3 atoms): 11 s on 8 vCPUs (AMD EPYC).", "PBEsol single points on r²SCAN's structures, in the DFT code, 3 runs (132 atoms): 290 to 494 s each on 16 vCPUs (AMD EPYC).", "RPBE search for the perfect crystal's volume, in the DFT code (3 atoms): 21 s on 8 vCPUs (AMD EPYC).", "RPBE single points on r²SCAN's structures, in the DFT code, 3 runs (132 atoms): 309 to 474 s each on 16 vCPUs (AMD EPYC)."]}